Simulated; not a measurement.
{"property": "nucleation of a metal on a surface: a small cluster, flat against heaped", "metal": "Au", "atoms": 5, "substrate": "hydroxylated monoclinic HfO₂(-111), with 2.3 terminal OH and 2.3 bridging OH per nm²", "series": ["Au clusters on hydroxylated monoclinic HfO₂(-111), with 2.3 terminal OH and 2.3 bridging OH per nm², by the number of atoms", "Clusters of 5 atoms on hydroxylated monoclinic HfO₂(-111), with 2.3 terminal OH and 2.3 bridging OH per nm², by the metal", "Clusters of 5 Au atoms, by the substrate"], "slab": "The slab was cut from the bulk crystal, with 3 trilayers, of which the lowest is held. Water was split on it, at places that were sought with the learned potential PET-MAD and ranked in r²SCAN+rVV10. Its back has the same ending, which is held too. Its cell has 126 atoms. A terminal OH can lean over to bridge two Hf at almost no change of energy, so an adsorbate can move it. On the like face of ZrO₂ every OH is bridging.", "method": "Plane-wave PAW DFT, with a dipole correction, a 2×2 k-mesh and 0.03 eV of Gaussian smearing, from which the energies are extrapolated to none. r²SCAN+rVV10 (cutoff 570 eV) chose the structures. PBEsol (510 eV) and rev-vdW-DF2 (510 eV) relaxed those again wherever they give a value, with no wider search. All are on r²SCAN+rVV10's lattice. In the DFT code each final energy had a search for lower electronic states with collinear spins, which doesn't try every magnetic order. There is no spin–orbit, zero-point or thermal term, and no vibrations were calculated. The free atom is in each method's lowest state, which needn't be the real atom's.", "search": "The learned potentials PET-MAD-S v1.6.0 and PET-OMat-S v1.0.0 (with D3) and a third one relaxed 490 random, grown and altered starts, and any that split or came within 4.3 Å of its periodic image was dropped. r²SCAN+rVV10 at 450 eV on a 1×1 k-mesh shifted off Γ began to relax 24 of their low structures, and went on with 8, of which 2 had the full settings. A potential also chose some of the relaxations' steps, but every structure here ends on DFT's own forces (at most 0.06 eV/Å, or 0.08 in the other relaxed methods).", "definitions": "A cluster is heaped if an atom sits on top of others, or stands over 1.2 Å above one and clearly further from the slab, so an upright one counts. Any other is called flat, and can be tilted, puckered or even three-dimensional. Either may be a saddle. One under which a bond of the slab has parted counts apart, as reacted. Reactions, alloying and defects weren't searched for. But for their difference, the energies are of the lower of flat and heaped, and a positive binding is a gain.", "known_errors": "This method missed our own marks against measurements. In r²SCAN+rVV10, dimers' binding on metals had a median error of 47% (0.09 eV; always guessing the measured median gives 34%), too strong in 6 of 14, with the right sign in 10 of 11 changes over 0.1 eV. Lone atoms' binding, nearly all on metals, had a median error of 26% (0.53 eV; always guessing the measured median gives 15%), too strong in 21 of 26, with the right sign in 48 of 62 changes over 0.1 eV. Whether the flat cluster of six is the lower gave the observed wetting in 50 of 59 pairs, and wrongly said 'wets' in 9 and 'does not wet' in 0, while guessing that metals alone are wetted gets 50. No nitride, silica or passivated face was among these. A search of twice the effort from another seed, on 25 random pairs of this sort, ended over 0.1 eV lower for 8 of 129 structures and as much higher for 1 (by at most 1.2 eV, or 11% of that one's binding against free atoms). It found 6 forms that the first hadn't, and missed 3. With a denser mesh (and a metal one layer thicker) or a wider sheet, the binding per atom of 12 clusters of four against free atoms moved by at most 0.09 eV (2%). Heaped less flat moved by at most 0.11 eV (10% of its mean size), but for one case whose new search missed the lowest heap, by 2.0 eV.", "energies_eV": {"heaped less flat, for the whole cluster (positive if flat is lower)": {"r²SCAN+rVV10": 0.09, "PBEsol": 0.06, "rev-vdW-DF2": 0.06}, "binding per atom, against lone adatoms": {"r²SCAN+rVV10": 1.31, "PBEsol": 1.45, "rev-vdW-DF2": 1.27}, "binding of the last atom, against a lone adatom": {"r²SCAN+rVV10": 0.84, "PBEsol": 1.05, "rev-vdW-DF2": 0.86}, "energy per atom over the bulk metal": {"r²SCAN+rVV10": 1.23, "PBEsol": 1.26, "rev-vdW-DF2": 1.13}, "binding per atom, against free atoms": {"r²SCAN+rVV10": 2.59, "PBEsol": 2.48, "rev-vdW-DF2": 2.24}, "binding against two clusters, of 3 and 2 atoms": {"r²SCAN+rVV10": 0.84, "PBEsol": 1.02, "rev-vdW-DF2": 0.8}}, "agreement_on_the_sign": {"heaped less flat, for the whole cluster (positive if flat is lower)": "all 3 methods agree", "binding per atom, against lone adatoms": "all 3 methods agree"}, "structures_in_r²SCAN+rVV10": {"surface_cell_ang": [[11.87, 0.0], [-4.94, 11.03]], "flat": {"shape": "three-dimensional", "raised_atoms": 0, "distances_between_neighbours_ang": [2.57, 2.58, 2.61, 2.67, 2.73, 2.81, 2.93], "each_atom's_nearest_in_the_slab_ang": ["O 2.31, H 2.47", "H 2.58", "O 2.26", "O 2.23", "H 2.77, O 2.81, Hf 2.83"], "heights_over_the_clean_slab's_highest_atom_but_H_ang": [1.01, 1.61, 0.92, 0.87, 1.24], "largest_move_of_a_slab_atom_but_H_ang": 1.12, "bader_charge_e": -0.18, "atoms'_Hirshfeld_moments_muB": [0.2, 0.2, 0.1, 0.0, 0.3], "moment_of_the_cell_muB": 1.0, "highest_filled_and_lowest_empty_level_on_the_mesh_from_the_vacuum_eV": [-4.76, -4.18], "binding_within_the_cluster_lifted_off_and_frozen_eV": 9.1, "binding_of_that_frozen_cluster_to_the_slab_eV": 3.85, "distance_to_its_periodic_image_ang": 7.8, "atoms_from_its_middle_ang": ["Au -1.92 -1.94 -0.12", "Au -0.78 0.28 0.48", "Au 1.88 0.86 -0.21", "Au 0.02 2.65 -0.26", "Au 0.80 -1.85 0.11"], "nearest_slab_atoms_ang": ["O -1.19 4.35 -1.03", "O 3.82 0.03 -1.02", "O -2.31 -4.02 -1.06", "H -1.45 -4.28 -0.72", "H -2.93 0.50 -0.93", "O 0.68 3.63 -2.64", "H 3.19 -2.00 -1.27", "H -1.91 4.68 -0.48", "O 2.71 -2.67 -1.78", "H 4.58 0.08 -0.43", "Hf 0.91 -1.84 -2.72", "Hf 1.06 1.58 -2.98", "O -0.17 -0.01 -2.43", "O 2.21 -0.27 -3.06", "O -3.20 -1.54 -2.96", "O -3.04 0.99 -1.77", "O 3.09 2.16 -2.97", "Hf -2.08 -3.38 -3.08", "O -0.02 -3.81 -2.48"]}, "heaped": {"shape": "three-dimensional", "raised_atoms": 1, "distances_between_neighbours_ang": [2.56, 2.57, 2.64, 2.66, 2.67, 2.7], "each_atom's_nearest_in_the_slab_ang": ["O 2.90", "O 2.19", "O 2.18", "O 2.15", "H 2.26"], "heights_over_the_clean_slab's_highest_atom_but_H_ang": [1.5, 0.94, 0.91, 0.84, 2.33], "largest_move_of_a_slab_atom_but_H_ang": 1.54, "bader_charge_e": -0.23, "atoms'_Hirshfeld_moments_muB": [0.1, 0.0, 0.1, 0.0, 0.5], "moment_of_the_cell_muB": 1.0, "highest_filled_and_lowest_empty_level_on_the_mesh_from_the_vacuum_eV": [-4.49, -3.71], "binding_within_the_cluster_lifted_off_and_frozen_eV": 8.71, "binding_of_that_frozen_cluster_to_the_slab_eV": 4.14, "distance_to_its_periodic_image_ang": 7.2, "atoms_from_its_middle_ang": ["Au -0.30 0.05 0.20", "Au -0.76 2.61 -0.36", "Au -1.44 -2.17 -0.39", "Au 1.64 1.72 -0.46", "Au 0.86 -2.21 1.02"], "nearest_slab_atoms_ang": ["O 3.56 1.29 -1.32", "O -2.92 -3.55 -1.21", "O -2.23 4.02 -1.17", "H 1.81 -2.65 -0.98", "H 2.09 4.06 -1.31", "H 4.14 0.79 -0.75", "H -3.76 -3.61 -0.74", "O -0.18 3.81 -2.79", "H -3.00 4.23 -0.63", "O -0.82 -3.65 -2.77", "H -3.29 1.63 -1.32", "O -1.01 0.19 -2.61", "Hf 0.07 -1.65 -2.87", "Hf 0.24 1.76 -3.17", "O 2.23 2.34 -3.39", "O 1.43 -0.05 -3.03", "O 1.80 -2.53 -1.95", "Hf -2.88 -3.22 -3.26"]}}, "lone_adatom": {"binding_against_the_free_atom_eV": {"r²SCAN+rVV10": 1.28, "PBEsol": 1.02, "rev-vdW-DF2": 0.98}, "in_r²SCAN+rVV10": {"each_atom's_nearest_in_the_slab_ang": ["O 2.25"], "heights_over_the_clean_slab's_highest_atom_but_H_ang": [0.83], "largest_move_of_a_slab_atom_but_H_ang": 0.25, "bader_charge_e": -0.09, "atoms'_Hirshfeld_moments_muB": [0.7], "moment_of_the_cell_muB": 1.0, "highest_filled_and_lowest_empty_level_on_the_mesh_from_the_vacuum_eV": [-5.46, -4.05]}}, "free_atom's_unpaired_electrons": {"r²SCAN+rVV10": 1.0, "PBEsol": 1.0, "rev-vdW-DF2": 1.0, "HSE06+D3(BJ)": 1.0}, "bulk_metal_cohesive_energy_eV": {"r²SCAN+rVV10": 3.82, "PBEsol": 3.73, "rev-vdW-DF2": 3.37}, "clean_slab_in_r²SCAN+rVV10": {"band_edges_from_the_vacuum_on_a_2x2_mesh_through_Gamma_eV": [-7.01, -2.15]}, "other_runs": "Those of the lone adatom, the clean slab and the other references are in this pair's record of two atoms, and each smaller cluster's in its own.", "run_times": ["relaxations with a learned potential, and not DFT, 5 runs (131 atoms): 2 to 31 s each on one shared H100.", "search for a cluster's structures on the learned potential PET-MAD-S v1.6.0 (131 atoms): 1,184 s on 8 vCPUs (AMD EPYC).", "search for a cluster's structures on the learned potential PET-OMat-S v1.0.0 (131 atoms): 619 s on 8 vCPUs (Intel Xeon).", "r²SCAN+rVV10 points of a first look at a cluster, in the DFT code, 13 runs (131 atoms): 177 to 735 s each on 8 vCPUs (AMD EPYC, Intel Xeon).", "r²SCAN+rVV10 points of a first look at a cluster (first steps chosen on PET-OMat-S v1.0.0, corrected to them), in the DFT code, 7 runs (131 atoms): 249 to 803 s each on 8 vCPUs (AMD EPYC, Intel Xeon).", "r²SCAN+rVV10 points of a first look at a cluster (first steps chosen on PET-MAD-S v1.6.0, corrected to them), in the DFT code, 4 runs (131 atoms): 220 to 660 s each on 8 vCPUs (AMD EPYC, Intel Xeon).", "r²SCAN+rVV10 points that relax a cluster, in the DFT code, 2 runs (131 atoms): 254 to 534 s each on 8 vCPUs (AMD EPYC, Intel Xeon).", "r²SCAN+rVV10 points that relax a cluster (first steps chosen on PET-MAD-S v1.6.0, corrected to them), in the DFT code, 2 runs (131 atoms): 550 to 656 s each on 8 vCPUs (AMD EPYC).", "r²SCAN+rVV10 points that relax a cluster (first steps chosen on PET-OMat-S v1.0.0, corrected to them), in the DFT code, 4 runs (131 atoms): 335 to 867 s each on 8 vCPUs (AMD EPYC, Intel Xeon).", "r²SCAN+rVV10 points that relax a cluster, with the search for lower states (first steps chosen on PET-MAD-S v1.6.0, corrected to them), in the DFT code (131 atoms): 1,496 s on 16 vCPUs (Intel Xeon).", "r²SCAN+rVV10 points that relax a cluster, with the search for lower states (first steps chosen on PET-OMat-S v1.0.0, corrected to them), in the DFT code (131 atoms): 572 s on 16 vCPUs (AMD EPYC).", "PBEsol points that relax a cluster, with the search for lower states (first steps chosen on PET-MAD-S v1.6.0, corrected to them), in the DFT code (131 atoms): 553 s on 16 vCPUs (AMD EPYC).", "rev-vdW-DF2 points that relax a cluster, with the search for lower states (first steps chosen on PET-MAD-S v1.6.0, corrected to them), in the DFT code (131 atoms): 478 s on 16 vCPUs (AMD EPYC).", "r²SCAN+rVV10 single points of a cluster lifted off its slab, with the search for lower states, in the DFT code, 2 runs (5 atoms): 152 to 309 s each on 8 vCPUs (AMD EPYC 9755, Intel Xeon).", "PBEsol points that relax a cluster, with the search for lower states (first steps chosen on PET-OMat-S v1.0.0, corrected to them), in the DFT code (131 atoms): 696 s on 16 vCPUs (AMD EPYC).", "rev-vdW-DF2 points that relax a cluster, with the search for lower states (first steps chosen on PET-OMat-S v1.0.0, corrected to them), in the DFT code (131 atoms): 509 s on 16 vCPUs (AMD EPYC)."]}